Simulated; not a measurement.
{"material": "R-3m GeSb₂Te₄(0001) on P6₃/mmc MoS₂(0001)", "family": "junctions of semiconductors and insulators", "design": {"substrate": "MoS2", "film": "GeSb2Te4", "fit": 1}, "method": "One abrupt interface between two stoichiometric slabs in vacuum, at 0 K, with the film strained to the substrate. Indices are on the axes of each space group's standard setting. Each crystal was relaxed beforehand in r²SCAN+rVV10 in VASP. The learned potential PET-MAD ranked its faces and endings, and with D3 chose the arrangement, and but for magnetic metals and some other magnets set the film's thinning and inner displacements and each slab's far face, which DFT holds as they are. r²SCAN+rVV10 in our DFT code (PAW, 480 eV, dipole correction) relaxed up to 6 Å on each side of the interface, and the same atoms of each slab alone, for up to three pairs of endings. The values are those of the pair with the highest work of separation less the cost of its two cuts, which is the potential's less what the bare slabs gain in DFT. Band edges are those of the unstrained bulk crystals in HSE06, plus any spin–orbit shift, lined up by the atoms' potentials in each slab's middle, and followed to the interface along any field there. The spin–orbit shifts of GeSb₂Te₄ are HSE06's own, on that build. They're how far the whole zone's edges move, against the mean potential, when the coupling is turned on. The spin–orbit shifts of MoS₂ are from r²SCAN in VASP.", "check_against_measurements": {"summary": "The valence offsets were compared with published measurements on 103 pairs, whatever face was measured, and the conduction offsets on 40, many of them derived from measured gaps. They were 0.91 and 0.93 eV off (root mean square). Half of the valence offsets were within 0.38 eV, but 19 missed by over 1 eV, and the worst by 3.9 eV. Sorted afterwards, those with a face that is said to be made neutral by a partly filled plane, or with a warning of a field, did no better than predicting no change, and those with a gap of over 6 eV were about 1.2 eV off. The work and the dipole are unchecked. About a fifth of the library was added after this comparison: most of its magnets, ordered alloys and semimetals, every crystal of over 24 atoms, and those with Pr, Nd or a noble gas.", "properties": {"valence offset": {"bar": "missed, with a mean error in a change of 0.92 eV, against a bar of 0.35 and 1.76 for predicting no change", "least_change_taken_as_resolved": "0.95 eV"}, "conduction offset": {"bar": "missed, with a mean error in a change of 0.70 eV, against a bar of 0.35 and 1.42 for predicting no change", "least_change_taken_as_resolved": "0.95 eV"}}}, "known_limit": "Our DFT code often warns that a k-mesh, which is shifted off Γ, lacks the crystal's symmetry. For 107 bulk crystals with that warning, the HSE06 gaps were within 0.1 eV of VASP's. Its effect on the slabs is untested.", "warnings": ["GeSb₂Te₄ is a small ordered cell, which stands for a crystal whose mixed atoms are usually disordered. Its gap and band edges may differ from a random one's by a few tenths of an eV.", "Nothing tests how far the two crystals would react in time, or whether this interface could be grown. Other faces, endings or oxygen contents can give very different values."], "caution": "Some of these results are doubtful; see the notes after them.", "substrate": {"formula": "MoS2", "space_group": "P6_3/mmc", "lattice_lengths_A": [3.175, 3.175, 12.402], "face": "(0001)", "cells_in_the_ending": 1, "outer_planes_before_relaxing": "S, Mo at 1.6 Å", "on_the_relaxed_bare_face": "each element's outermost atom lies at a depth of 0.0 Å for S and 1.6 Å for Mo", "hse06_gap_eV": 1.45, "r2scan_rvv10_gap_without_spin_orbit_coupling_eV": 1.01, "spin_orbit_coupling_included": true, "bare_ionisation_energy_eV": 5.73, "bare_electron_affinity_eV": 4.29}, "film": {"formula": "GeSb2Te4", "space_group": "R-3m", "lattice_lengths_A": [4.26, 4.26, 41.25], "face": "(0001)", "cells_in_the_ending": 1, "outer_planes_before_relaxing": "Te, Sb at 1.7 Å", "on_the_relaxed_bare_face": "each element's outermost atom lies at a depth of 0.0 Å for Te, 1.7 Å for Sb and 5.5 Å for Ge", "note": "The lattice lengths are the unstrained crystal's, and the bare levels the strained film's.", "hse06_gap_eV": 0.12, "r2scan_rvv10_gap_without_spin_orbit_coupling_eV": 0.31, "spin_orbit_coupling_included": true, "bare_ionisation_energy_eV": 4.54, "bare_electron_affinity_eV": 4.41}, "fit": "4 cells of GeSb₂Te₄(0001) on 7 of MoS₂(0001), with [2-1-10] along [5-4-10], in 61.1 Å² and 140 atoms; the film is strained by −1.4% and −1.4% in the plane and +1.5% along its normal", "values": {"valence_offset_eV": 1.04, "conduction_offset_eV": -0.28, "work_of_separation_J_per_m2": 0.28, "shortest_distance_across_A": 3.56, "interface_dipole_eV": -0.15, "alignment": "straddling (type I), with the lower conduction edge in GeSb₂Te₄ and the higher valence edge in GeSb₂Te₄"}, "standard_errors": {}, "definitions": {"valence_offset_eV": "The film's valence edge less the substrate's.", "conduction_offset_eV": "The film's conduction edge less the substrate's.", "work_of_separation_J_per_m2": "The energy to part the interface into two relaxed slabs, with the film still strained.", "shortest_distance_across_A": "The shortest distance between an atom of the substrate and one of the film.", "interface_dipole_eV": "How far joining raises the film's levels against the substrate's, from where a common vacuum level puts them."}, "search": ["the learned potential PET-MAD, with D3's dispersion, relaxed 32 placings, and has a work of separation of 0.31 J/m² for this one", "MoS₂ ends, before relaxing and in one cell of its face, in S, Mo at 1.6 Å", "GeSb₂Te₄ ends, before relaxing and in one cell of its face, in Te, Sb at 1.7 Å"], "other_endings": [], "bonding": "shortest distance across 3.56 Å (Te–S, the film's atom first); contacts within 1.17 times their covalent radii and 0.7 Å of both atoms' shortest: none", "structure": {"cell_A": [[-1.587, 8.248, 0.0], [-6.35, -5.499, 0.0], [0.0, 0.0, 64.0]], "symbols": "S Mo S S Mo S S Mo S S Mo S S Mo S S Mo S S Mo S S Mo S S Mo S S Mo S S Mo S S Mo S S Mo S S Mo S S Mo S S Mo S S Mo S S Mo S S Mo S S Mo S S Mo S S Mo S S Mo S S Mo S S Mo S S Mo S S Mo S S Mo S Te Sb Te Ge Te Sb Te Te Sb Te Ge Te Sb Te Te Sb Te Ge Te Sb Te Te Sb Te Ge Te Sb Te Te Sb Te Ge Te Sb Te Te Sb Te Ge Te Sb Te Te Sb Te Ge Te Sb Te Te Sb Te Ge Te Sb Te", "substrate_atoms": 84, "positions_from_the_learned_potential_A": [[-3.18, -1.83, 7.04], [-4.76, -0.92, 8.6], [-3.18, -1.83, 10.16], [-4.76, -0.92, 13.21], [-3.17, -1.83, 14.76], [-4.76, -0.92, 16.32], [-3.17, -1.83, 19.41], [-4.76, -0.92, 20.96], [-3.17, -1.83, 22.52], [-4.76, -0.92, 25.55], [-3.17, -1.84, 27.11], [-4.75, -0.92, 28.66], [-4.76, 0.92, 7.04], [-6.35, 1.83, 8.6], [-4.76, 0.92, 10.16], [-6.35, 1.83, 13.21], [-4.76, 0.92, 14.76], [-6.35, 1.83, 16.32], [-4.76, 0.92, 19.41], [-6.35, 1.83, 20.96], [-4.76, 0.92, 22.52], [-6.35, 1.84, 25.55], [-4.76, 0.91, 27.1], [-6.35, 1.83, 28.67], [-1.59, 0.92, 7.04], [-3.18, 1.83, 8.6], [-1.59, 0.92, 10.16], [-3.17, 1.83, 13.21], [-1.59, 0.92, 14.76], [-3.17, 1.83, 16.32], [-1.59, 0.92, 19.41], [-3.17, 1.83, 20.96], [-1.59, 0.92, 22.52], [-3.18, 1.84, 25.55], [-1.59, 0.92, 27.1], [-3.18, 1.83, 28.65], [-3.18, 3.67, 7.04], [-4.76, 4.58, 8.6], [-3.18, 3.67, 10.16], [-4.76, 4.58, 13.21], [-3.17, 3.67, 14.76], [-4.76, 4.58, 16.32], [-3.17, 3.67, 19.41], [-4.76, 4.58, 20.96], [-3.17, 3.67, 22.52], [-4.76, 4.58, 25.55], [-3.17, 3.66, 27.11], [-4.76, 4.58, 28.67], [-6.35, 3.67, 7.04], [-6.35, -3.67, 8.6], [-6.35, 3.67, 10.16], [-6.35, -3.67, 13.21], [-6.35, 3.67, 14.76], [-6.35, -3.67, 16.32], [-6.35, 3.67, 19.41], [-6.35, -3.67, 20.96], [-6.35, 3.67, 22.52], [-6.34, -3.67, 25.55], [-6.35, 3.66, 27.12], [-6.36, -3.66, 28.67], [-6.35, -1.83, 7.04], [-1.59, 4.58, 8.6], [-6.35, -1.83, 10.16], [-1.59, 4.58, 13.21], [-6.35, -1.83, 14.76], [-1.59, 4.58, 16.32], [-6.35, -1.83, 19.41], [-1.59, 4.58, 20.96], [-6.35, -1.83, 22.52], [-1.59, 4.58, 25.56], [-6.35, -1.84, 27.11], [-1.59, 4.58, 28.67], [-1.59, 6.42, 7.04], [-1.59, -0.92, 8.6], [-1.59, 6.42, 10.16], [-1.59, -0.92, 13.21], [-1.59, 6.42, 14.76], [-1.59, -0.92, 16.32], [-1.59, 6.42, 19.41], [-1.59, -0.92, 20.96], [-1.59, 6.42, 22.52], [-1.58, -0.92, 25.55], [-1.58, 6.41, 27.11], [-1.58, -0.91, 28.65], [-4.11, -2.31, 56.96], [-3.31, 6.4, 55.23], [-4.11, 4.1, 53.19], [-4.11, -2.32, 51.52], [-3.32, 6.39, 49.8], [-3.32, -0.02, 47.77], [-4.11, -2.31, 46.04], [-3.32, 6.39, 43.03], [-4.11, 4.1, 41.3], [-4.11, -2.31, 39.27], [-3.31, 6.39, 37.56], [-3.32, -0.02, 35.89], [-4.11, -2.31, 33.83], [-3.32, 6.37, 32.12], [-1.73, 4.56, 56.96], [-5.69, -0.48, 55.23], [-6.49, -2.77, 53.19], [-1.73, 4.56, 51.52], [-5.7, -0.48, 49.8], [-7.29, 1.35, 47.77], [-1.73, 4.56, 46.04], [-5.7, -0.48, 43.03], [-6.49, -2.77, 41.3], [-1.73, 4.56, 39.27], [-5.7, -0.48, 37.56], [-7.28, 1.36, 35.89], [-1.72, 4.56, 33.85], [-5.72, -0.47, 32.12], [-4.9, 1.81, 56.96], [-2.52, 2.27, 55.23], [-3.32, -0.02, 53.19], [-4.9, 1.81, 51.52], [-2.52, 2.27, 49.8], [-4.11, 4.1, 47.77], [-4.9, 1.81, 46.04], [-2.52, 2.27, 43.03], [-3.31, -0.02, 41.3], [-4.9, 1.81, 39.27], [-2.52, 2.27, 37.56], [-4.11, 4.11, 35.89], [-4.89, 1.81, 33.83], [-2.5, 2.28, 32.13], [-0.93, 0.44, 56.96], [-6.49, 3.65, 55.23], [-7.29, 1.35, 53.19], [-0.93, 0.43, 51.52], [-6.49, 3.64, 49.8], [-6.49, -2.77, 47.77], [-0.93, 0.44, 46.04], [-6.49, 3.64, 43.03], [-7.28, 1.35, 41.3], [-0.93, 0.43, 39.27], [-6.49, 3.64, 37.56], [-6.49, -2.78, 35.89], [-0.92, 0.43, 33.84], [-6.48, 3.64, 32.11]], "relaxed_positions_A": [[-3.18, -1.83, 7.04], [-4.76, -0.92, 8.6], [-3.18, -1.83, 10.16], [-4.76, -0.92, 13.21], [-3.17, -1.83, 14.76], [-4.76, -0.92, 16.32], [-3.17, -1.83, 19.41], [-4.76, -0.92, 20.96], [-3.17, -1.83, 22.52], [-4.76, -0.92, 25.57], [-3.17, -1.84, 27.13], [-4.75, -0.92, 28.68], [-4.76, 0.92, 7.04], [-6.35, 1.83, 8.6], [-4.76, 0.92, 10.16], [-6.35, 1.83, 13.21], [-4.76, 0.92, 14.76], [-6.35, 1.83, 16.32], [-4.76, 0.92, 19.41], [-6.35, 1.83, 20.96], [-4.76, 0.92, 22.52], [-6.35, 1.83, 25.58], [-4.76, 0.91, 27.12], [-6.35, 1.83, 28.69], [-1.59, 0.92, 7.04], [-3.18, 1.83, 8.6], [-1.59, 0.92, 10.16], [-3.17, 1.83, 13.21], [-1.59, 0.92, 14.76], [-3.17, 1.83, 16.32], [-1.59, 0.92, 19.41], [-3.17, 1.83, 20.96], [-1.59, 0.92, 22.52], [-3.18, 1.84, 25.57], [-1.59, 0.92, 27.12], [-3.18, 1.83, 28.67], [-3.18, 3.67, 7.04], [-4.76, 4.58, 8.6], [-3.18, 3.67, 10.16], [-4.76, 4.58, 13.21], [-3.17, 3.67, 14.76], [-4.76, 4.58, 16.32], [-3.17, 3.67, 19.41], [-4.76, 4.58, 20.96], [-3.17, 3.67, 22.52], [-4.76, 4.58, 25.58], [-3.17, 3.66, 27.13], [-4.76, 4.58, 28.69], [-6.35, 3.67, 7.04], [-6.35, -3.67, 8.6], [-6.35, 3.67, 10.16], [-6.35, -3.67, 13.21], [-6.35, 3.67, 14.76], [-6.35, -3.67, 16.32], [-6.35, 3.67, 19.41], [-6.35, -3.67, 20.96], [-6.35, 3.67, 22.52], [-6.34, -3.66, 25.58], [-6.35, 3.66, 27.14], [-6.35, -3.66, 28.69], [-6.35, -1.83, 7.04], [-1.59, 4.58, 8.6], [-6.35, -1.83, 10.16], [-1.59, 4.58, 13.21], [-6.35, -1.83, 14.76], [-1.59, 4.58, 16.32], [-6.35, -1.83, 19.41], [-1.59, 4.58, 20.96], [-6.35, -1.83, 22.52], [-1.59, 4.58, 25.58], [-6.35, -1.83, 27.13], [-1.59, 4.58, 28.7], [-1.59, 6.42, 7.04], [-1.59, -0.92, 8.6], [-1.59, 6.42, 10.16], [-1.59, -0.92, 13.21], [-1.59, 6.42, 14.76], [-1.59, -0.92, 16.32], [-1.59, 6.42, 19.41], [-1.59, -0.92, 20.96], [-1.59, 6.42, 22.52], [-1.58, -0.92, 25.57], [-1.59, 6.41, 27.13], [-1.59, -0.91, 28.68], [-4.1, -2.3, 56.98], [-3.3, 6.42, 55.26], [-4.1, 4.12, 53.22], [-4.1, -2.3, 51.54], [-3.31, 6.41, 49.83], [-3.31, -0.0, 47.79], [-4.1, -2.29, 46.06], [-3.31, 6.41, 43.05], [-4.1, 4.12, 41.33], [-4.1, -2.3, 39.29], [-3.31, 6.41, 37.58], [-3.31, -0.03, 35.88], [-4.1, -2.29, 33.85], [-3.32, 6.36, 32.13], [-1.72, 4.58, 56.98], [-5.69, -0.46, 55.26], [-6.48, -2.75, 53.22], [-1.72, 4.58, 51.54], [-5.69, -0.46, 49.83], [-7.28, 1.37, 47.79], [-1.72, 4.58, 46.06], [-5.69, -0.46, 43.05], [-6.48, -2.75, 41.33], [-1.72, 4.58, 39.29], [-5.69, -0.46, 37.58], [-7.28, 1.35, 35.89], [-1.72, 4.58, 33.87], [-5.72, -0.48, 32.13], [-4.89, 1.83, 56.98], [-2.51, 2.29, 55.26], [-3.31, -0.0, 53.22], [-4.89, 1.83, 51.54], [-2.51, 2.29, 49.83], [-4.1, 4.12, 47.79], [-4.89, 1.83, 46.06], [-2.51, 2.29, 43.05], [-3.31, -0.0, 41.33], [-4.89, 1.83, 39.29], [-2.51, 2.28, 37.58], [-4.12, 4.1, 35.88], [-4.89, 1.83, 33.85], [-2.5, 2.27, 32.14], [-0.93, 0.45, 56.98], [-6.48, 3.67, 55.26], [-7.28, 1.37, 53.22], [-0.92, 0.45, 51.54], [-6.48, 3.66, 49.83], [-6.48, -2.75, 47.79], [-0.93, 0.46, 46.06], [-6.48, 3.66, 43.05], [-7.27, 1.37, 41.33], [-0.93, 0.45, 39.29], [-6.48, 3.66, 37.58], [-6.49, -2.79, 35.88], [-0.92, 0.45, 33.86], [-6.49, 3.63, 32.12]], "largest_force_eV_per_A": 0.021}, "notes_on_the_results": {"warnings": ["Spin–orbit coupling may close or invert GeSb₂Te₄'s gap, so its edges may be out by a few tenths of an eV.", "The comparison with measurements had no search of the whole zone, and took every spin–orbit shift from r²SCAN, so it doesn't test how the edges of GeSb₂Te₄ are found here."]}, "run_times": ["structure search with the learned potential PET-MAD and D3 (140 atoms): 179 s on 16 vCPUs (AMD EPYC).", "r²SCAN+rVV10 potentials and edges of a bulk crystal in our DFT code, 2 runs (6 to 7 atoms): 5 to 18 s each on 16 vCPUs (Intel Xeon).", "HSE06 band edges of a bulk crystal in our DFT code, 2 runs (6 to 7 atoms): 6 to 31 s each on 16 vCPUs (AMD EPYC).", "r²SCAN+rVV10 relaxation of a slab in our DFT code, 3 runs (56 to 140 atoms): 22 to 189 s each on 16 vCPUs (AMD EPYC).", "r²SCAN+rVV10 single point of a slab in our DFT code, 3 runs (56 to 140 atoms): 75 to 281 s each on 16 vCPUs (AMD EPYC, Intel Xeon).", "HSE06 band edges of MoS₂, at listed points and over the zone, in our DFT code (6 atoms): 10 s on 16 vCPUs (AMD EPYC).", "HSE06 band edges of GeSb₂Te₄, at listed points and over the zone, in our DFT code (7 atoms): 35 s on 16 vCPUs (Intel Xeon).", "HSE06 band edges of GeSb₂Te₄ over the zone, without and with spin–orbit coupling, each started from r²SCAN, in our DFT code (7 atoms): 131 s on 16 vCPUs (Intel Xeon)."]}